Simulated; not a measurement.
{"formula": "Zr3V2Ge3", "space_group": "P6_3/mcm", "property": "magnetocrystalline anisotropy and orbital moments", "method": {"name": "r²SCAN with spin–orbit coupling, in the projected form, by second variation, summed by tetrahedra, without the spins' canting", "program": "dft", "known_error": "On 20 ferromagnetic metals in our tests, given their measured structures and orders, it had the measured easy direction for 16 and the anisotropy constant within a factor of two for 10, but another order can reverse its sign. r²SCAN has no unique form for spins that can tilt. On 60 random magnets with small cells, in the DFT code but with smearing, older PAW data and coarser k-meshes, the spin–orbit part in its multicollinear form, which we trust less, differed from the projected form's by a median of 21%, and had the other sign for 6."}, "notes": ["The anisotropy is for 0 K, and includes the dipolar energy. We haven't tested the orbital moments against measurements."], "caution": "The crystal's structure or ground state is in some doubt; see the notes after the results.", "values": {"anisotropy_constant_MJ_per_m3": -0.79, "anisotropy_energy_meV_per_magnetic_atom": -0.34, "easy_plane_at_right_angles_to": "c", "direction_is_clear_of_the_k_point_error": true, "orbital_moments_μB": {"spins along c": {"V": -0.023}, "spins along a": {"V": -0.025}}}, "structure": {"cell": {"a": 7.799, "c": 5.305}, "sites": [["Zr", "6g", 0.2522, 0, 0.25], ["V", "4d", "1/3", "2/3", 0], ["Ge", "6g", 0.6037, 0, 0.25]], "relaxed_in": "r²SCAN", "starting_structure": "a guess, made by putting other elements into a known structure and scaling its cell"}, "ground_state": {"method": "r²SCAN", "program": "dft", "energy_above_hull_meV_per_atom": 39, "magnetic_order": "antiferromagnetic"}, "notes_on_the_results": {"notes": ["In the calculated order, spins are opposed in all of the V–V pairs at 2.65 Å. The real crystal's pattern can be another.", "Spin–orbit coupling is added to the collinear state by second variation. In r²SCAN the spin moments within atomic spheres are V ±1.51 μB.", "The spins lie in the plane at right angles to c. Along c they cost 0.343 meV per magnetic atom more, so K = −0.79 MJ/m³, to within about 0.03 from the k-points and how they are summed.", "In meV per magnetic atom, the energy along a less that along c is made of −0.298 from spin–orbit coupling in second variation with smearing, −0.022 from removing the smearing and −0.023 from the dipolar fields between the atoms (without a sample's shape). Half the change in each element's spin–orbit energy is Zr −0.163, V −0.115, Ge −0.022. That splits what two elements cause together equally between them, and would add up to the first part if second order were exact.", "Orbital moments are means over a site's atoms, projected on orthogonalised (Löwdin) atomic orbitals, in second variation, and positive where parallel to the atom's spin.", "The dipolar part is summed over the spin density of the run without spin–orbit coupling. It leaves out each atom's field on itself, taking an atom to be all the points that lie nearest to it. With touching spheres as the atoms, it would be −0.025 meV per magnetic atom, in place of −0.023.", "In its projected form, r²SCAN sees the spin density only along the direction that is being tested, so a tilt of the spins away from that direction has no exchange field. Symmetry lets the spins cant when they lie along some of these directions. The projected form leaves out the energy of that canting, which can exceed the whole anisotropy, and reverse its sign.", "The finest k-mesh has 1,400 points. The directions' energies are summed on it by tetrahedra, which have no smearing but converge more slowly with the k-mesh. The density, the spin and orbital moments and the elements' shares have a Gaussian smearing of 0.1 eV. The PAW data and the cutoff, of 429 eV, are the defaults of the DFT code.", "The remaining notes are on the crystal's structure and ground state.", "Only some starts reach its moments, and DFT often gives such a metal moments that the real one lacks, so this one's may not be real."]}, "run_times": {"this_property": ["r²SCAN single point (16 atoms, 175 k-points, spin-polarised): 30 s on 4 vCPUs (Intel Xeon).", "NumPy and SciPy, dipolar sum over the spin density: 10 s on 4 vCPUs (Intel Xeon).", "r²SCAN single point with force-theorem magnetic anisotropy, continued from the converged state (16 atoms, 175 k-points, 1,400-point k-mesh for the non-self-consistent bands, spin-polarised): 5.5 min on 4 vCPUs (Intel Xeon).", "Together these used 25 vCPU-minutes."]}}